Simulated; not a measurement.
{"formula": "ZnNi2Se3", "space_group": "P-3m1", "property": "plasma frequency and Fermi velocity", "method": {"name": "r²SCAN", "program": "The DFT code and BoltzTraP2 26.3.1", "known_error": "In our tests on 28 metals, its plasma frequencies missed the measured ones by 13% in the median and were mostly too high, most of all in the magnets Fe and FeSn, at 1.7 and 2.6 times the measured."}, "notes": ["BoltzTraP2 interpolated the bands from 2250 irreducible k-points. The sums over the Fermi surface are at 300 K, without spin–orbit coupling. The plasma frequency is Drude's, unscreened. All electrons are taken to have one mean free path λ, which isn't calculated. Correlations that make electrons heavier are left out."], "structure": {"cell": {"a": 6.998, "c": 4.944}, "sites": [["Zn", "2d", "1/3", "2/3", 0.3425], ["Ni", "1a", 0, 0, 0], ["Ni", "3e", 0.5, 0, 0], ["Se", "6i", 0.1746, 0.8254, 0.7578]], "relaxed_in": "r²SCAN", "starting_structure": "a guess, made by putting other elements into a structure that a learned potential had relaxed, and scaling its cell"}, "values": {"plasma_frequency_eV": 2.67, "rms_fermi_velocity_1e5_m_per_s": 5.3, "resistivity_times_mean_free_path_1e-16_ohm_m2": 38.2, "lowest_plasma_frequency_eV": 2.38, "highest_plasma_frequency_eV": 2.8, "resistivity_times_mean_free_path_along_best_axis_1e-16_ohm_m2": 33.8, "resistivity_times_mean_free_path_along_worst_axis_1e-16_ohm_m2": 51.6}, "ground_state": {"method": "r²SCAN", "program": "dft", "energy_above_hull_meV_per_atom": 194, "magnetic_order": "none"}, "notes_on_the_results": {"notes": ["The plasma frequency is 2.80 eV in the ab plane and 2.38 along c, with a root mean square of 2.67. On their own k-mesh, these sums have 0.17 states per eV and atom at the Fermi level.", "The resistivity times λ is 33.8 × 10⁻¹⁶ Ω m² in the ab plane and 51.6 along c, with a harmonic mean of 38.2."]}, "run_times": {"this_property": ["r²SCAN single point with band energies, 10 runs (12 atoms, 243 k-points): from 9 s (bands at 62 k-points) to 39 s (bands at 1,125 k-points) on 16 vCPUs (AMD EPYC), summing to 4.1 min.", "BoltzTraP2, band interpolation and Boltzmann transport, 5 runs (12 atoms, 4 bands): from 3 s (119 irreducible k-points) to 28 s (2,250 irreducible k-points) on 4 vCPUs (Intel Xeon), summing to 45 s.", "Together these used 69 vCPU-minutes."]}}